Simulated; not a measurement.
{"formula": "La3WC3", "space_group": "Cmcm", "property": "plasma frequency and Fermi velocity", "method": {"name": "r²SCAN", "program": "The DFT code and BoltzTraP2 26.3.1", "known_error": "In our tests on 28 metals, its plasma frequencies missed the measured ones by 13% in the median and were mostly too high, most of all in the magnets Fe and FeSn, at 1.7 and 2.6 times the measured."}, "notes": ["BoltzTraP2 interpolated the bands from 336 irreducible k-points. The sums over the Fermi surface are at 300 K, without spin–orbit coupling. The plasma frequency is Drude's, unscreened. All electrons are taken to have one mean free path λ, which isn't calculated. Correlations that make electrons heavier are left out."], "structure": {"cell": {"a": 9.09, "b": 11.055, "c": 5.623}, "sites": [["La", "4c", 0, 0.1132, 0.25], ["La", "8g", 0.2047, 0.3831, 0.25], ["W", "4c", 0, 0.6957, 0.25], ["C", "4c", 0, 0.8749, 0.25], ["C", "8g", 0.1954, 0.6199, 0.25]], "relaxed_in": "r²SCAN", "starting_structure": "a guess, made by putting other elements into a structure that a learned potential had relaxed, and scaling its cell"}, "values": {"plasma_frequency_eV": 2.29, "rms_fermi_velocity_1e5_m_per_s": 3.92, "resistivity_times_mean_free_path_1e-16_ohm_m2": 38.7, "lowest_plasma_frequency_eV": 1.3, "highest_plasma_frequency_eV": 3.51, "resistivity_times_mean_free_path_along_best_axis_1e-16_ohm_m2": 17.6, "resistivity_times_mean_free_path_along_worst_axis_1e-16_ohm_m2": 98.3}, "ground_state": {"method": "r²SCAN", "program": "dft", "energy_above_hull_meV_per_atom": 18, "magnetic_order": "none"}, "notes_on_the_results": {"notes": ["The plasma frequency is 3.51 eV along c, 1.30 along b and 1.30 along a, with a root mean square of 2.29. On their own k-mesh, these sums have 0.26 states per eV and atom at the Fermi level.", "The resistivity times λ is 17.6 × 10⁻¹⁶ Ω m² along c, 96.2 along a and 98.3 along b, with a harmonic mean of 38.7."]}, "run_times": {"this_property": ["r²SCAN single point with band energies, 5 runs (14 atoms, 180 k-points): from 10 s (bands at 54 k-points) to 28 s (bands at 320 k-points) on 16 vCPUs (AMD EPYC), summing to 95 s.", "BoltzTraP2, band interpolation and Boltzmann transport, 3 runs (14 atoms, 5 bands): from 2 s (54 irreducible k-points) to 3 s (336 irreducible k-points) on 4 vCPUs (AMD EPYC), summing to 7 s.", "Together these used 26 vCPU-minutes."]}}